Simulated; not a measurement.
{"formula": "Sr3O(CO4)", "space_group": "I4/mcm", "property": "Bader charges", "method": {"name": "r²SCAN, with Bader's analysis of the density", "program": "our DFT code", "known_error": "In our tests on over 100 crystals, our DFT code's and VASP's mean charges of an element differed by 0.01 e in the median, and by about 0.3 e at most, in perchlorates, where our DFT code's match a calculation with all the electrons."}, "notes": ["Sites are numbered by element in the order of the structure's list, and are given only where an element's atoms differ by 0.05 e or more.", "A Bader charge is not an oxidation state: in a salt it's usually smaller, and in an alloy it also counts how the atoms share the space.", "Our own script averages the atoms' charges, and gives any maximum of the density on a bond between two like atoms of a non-metal or metalloid to those atoms.", "The remaining notes are on the crystal's structure and ground state.", "The gap in r²SCAN is typically 20 to 30% too narrow, by our tests."], "structure": {"cell": {"a": 6.816, "c": 10.023}, "sites": [["Sr", "4a", 0, 0, 0.25], ["Sr", "8h", 0.1814, 0.6814, 0], ["C", "4b", 0, 0.5, 0.25], ["O", "4c", 0, 0, 0], ["O", "16l", 0.1182, 0.6182, 0.3328]], "relaxed_in": "r²SCAN", "starting_structure": "a guess, made by putting other elements into a known structure and scaling its cell"}, "values": {"mean_charges_e": {"Sr": 1.59, "C": 2.06, "O": -1.37}, "charges_of_unlike_sites_e": {"O1": -1.52, "O2": -1.33}, "mean_basin_volumes_Å3": {"Sr": 15.8, "C": 2.5, "O": 13.3}}, "ground_state": {"method": "r²SCAN", "program": "our DFT code", "energy_above_hull_meV_per_atom": 71, "magnetic_order": "none"}, "run_times": {"this_property": ["Our DFT code, r²SCAN single point with Bader charges (18 atoms, 200 k-points): 22 s on 4 vCPUs (AMD EPYC)."]}}